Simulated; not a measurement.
{"formula": "RaThP2", "space_group": "R-3m", "property": "Bader charges", "method": {"name": "r²SCAN+rVV10, with Bader's analysis of the density", "program": "our DFT code", "known_error": "In our tests on over 100 crystals, our DFT code's and VASP's mean charges of an element differed by 0.01 e in the median, and by about 0.3 e at most, in perchlorates, where our DFT code's match a calculation with all the electrons."}, "notes": ["A Bader charge is not an oxidation state: in a salt it's usually smaller, and in an alloy it also counts how the atoms share the space.", "Our own script averages the atoms' charges, and gives any maximum of the density on a bond between two like atoms of a non-metal or metalloid to those atoms.", "The values leave out spin–orbit coupling.", "The remaining notes are on the crystal's structure and ground state.", "Nearly all the compounds of Ra from which the hull is built are copies of like elements' compounds, so a missing competing phase is likelier than usual."], "caution": "The crystal's structure or ground state is in some doubt; see the notes after the results.", "values": {"mean_charges_e": {"Ra": 1.36, "Th": 2.11, "P": -1.73}, "mean_basin_volumes_Å3": {"Ra": 31.9, "Th": 23.1, "P": 34.3}}, "structure": {"cell": {"a": 4.353, "c": 22.623}, "sites": [["Ra", "3a", 0, 0, 0], ["Th", "3b", 0, 0, 0.5], ["P", "6c", 0, 0, 0.2345]], "relaxed_in": "r²SCAN+rVV10", "starting_structure": "a guess, made by putting other elements into another crystal's structure, with its cell estimated from like compounds, by learned potentials and a fit to DFT's volumes"}, "ground_state": {"method": "r²SCAN+rVV10", "program": "our DFT code", "energy_above_hull_meV_per_atom": 0, "magnetic_order": "none"}, "notes_on_the_results": {"notes": ["The remaining notes are on the crystal's structure and ground state.", "At its size, the gap in r²SCAN+rVV10 is typically 20 to 40% too narrow, by our tests, and can be under half the real one."]}, "run_times": {"this_property": ["Our DFT code, r²SCAN+rVV10 single point with Bader charges (4 atoms, 392 k-points): 16 s on 4 vCPUs (Intel Xeon)."]}}